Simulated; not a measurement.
{"material": "Pnma SnS(100) on I4/m Ga₂Te₅(100)", "family": "junctions of semiconductors and insulators", "design": {"substrate": "Ga2Te5", "film": "SnS", "fit": 1}, "method": "One abrupt interface between two stoichiometric slabs in vacuum, at 0 K, with the film strained to the substrate. Indices are on the axes of each space group's standard setting. Each crystal was relaxed beforehand in r²SCAN+rVV10 in VASP. The learned potential PET-MAD ranked its faces and endings, and with D3 chose the arrangement, and but for magnetic metals and some other magnets set the film's thinning and inner displacements and each slab's far face, which DFT holds as they are. r²SCAN+rVV10 in our DFT code (PAW, 480 eV, dipole correction) relaxed up to 6 Å on each side of the interface, and the same atoms of each slab alone, for up to three pairs of endings. The values are those of the pair with the highest work of separation less the cost of its two cuts, which is the potential's less what the bare slabs gain in DFT. Band edges are those of the unstrained bulk crystals in HSE06, plus any spin–orbit shift from r²SCAN in VASP, lined up by the atoms' potentials in each slab's middle, and followed to the interface along any field there.", "check_against_measurements": {"summary": "The valence offsets were compared with published measurements on 103 pairs, whatever face was measured, and the conduction offsets on 40, many of them derived from measured gaps. They were 0.91 and 0.93 eV off (root mean square). Half of the valence offsets were within 0.38 eV, but 19 missed by over 1 eV, and the worst by 3.9 eV. Sorted afterwards, those with a face that is said to be made neutral by a partly filled plane, or with a warning of a field, did no better than predicting no change, and those with a gap of over 6 eV were about 1.2 eV off. The work and the dipole are unchecked. About a fifth of the library was added after this comparison: most of its magnets, ordered alloys and semimetals, every crystal of over 24 atoms, and those with Pr, Nd or a noble gas.", "properties": {"valence offset": {"bar": "missed, with a mean error in a change of 0.92 eV, against a bar of 0.35 and 1.76 for predicting no change", "least_change_taken_as_resolved": "0.95 eV"}, "conduction offset": {"bar": "missed, with a mean error in a change of 0.70 eV, against a bar of 0.35 and 1.42 for predicting no change", "least_change_taken_as_resolved": "0.95 eV"}}}, "warnings": ["Nothing tests how far the two crystals would react in time, or whether this interface could be grown. Other faces, endings or oxygen contents can give very different values."], "substrate": {"formula": "Ga2Te5", "space_group": "I4/m", "lattice_lengths_A": [8.016, 8.016, 6.861], "face": "(100)", "cells_in_the_ending": 1, "outer_planes_before_relaxing": "Te₂, Ga₂Te at 1.5 Å, Te₂ at 2.9 Å", "on_the_relaxed_bare_face": "each element's outermost atom lies at a depth of 0.0 Å for Te and 1.4 Å for Ga", "hse06_gap_eV": 1.5, "r2scan_rvv10_gap_without_spin_orbit_coupling_eV": 1.18, "spin_orbit_coupling_included": true, "bare_ionisation_energy_eV": 5.89, "bare_electron_affinity_eV": 4.4}, "film": {"formula": "SnS", "space_group": "Pnma", "lattice_lengths_A": [11.164, 3.962, 4.426], "face": "(100)", "cells_in_the_ending": 1, "outer_planes_before_relaxing": "Sn, S at 0.3 Å, S at 2.6 Å, Sn at 2.9 Å", "on_the_relaxed_bare_face": "each element's outermost atom lies at a depth of 0.0 Å for Sn and 0.3 Å for S", "note": "The lattice lengths are the unstrained crystal's, and the bare levels the strained film's.", "hse06_gap_eV": 1.23, "r2scan_rvv10_gap_without_spin_orbit_coupling_eV": 1.05, "spin_orbit_coupling_included": true, "bare_ionisation_energy_eV": 4.79, "bare_electron_affinity_eV": 3.56}, "fit": "6 cells of SnS(100) on 2 of Ga₂Te₅(100), with [010] along [010], in 110.0 Å² and 180 atoms; the film is strained by +3.4% and +1.2% in the plane and −1.6% along its normal", "values": {"valence_offset_eV": 1.09, "conduction_offset_eV": 0.83, "work_of_separation_J_per_m2": 0.22, "shortest_distance_across_A": 3.52, "interface_dipole_eV": -0.01, "alignment": "staggered (type II), with the lower conduction edge in Ga₂Te₅ and the higher valence edge in SnS"}, "standard_errors": {}, "definitions": {"valence_offset_eV": "The film's valence edge less the substrate's.", "conduction_offset_eV": "The film's conduction edge less the substrate's.", "work_of_separation_J_per_m2": "The energy to part the interface into two relaxed slabs, with the film still strained.", "shortest_distance_across_A": "The shortest distance between an atom of the substrate and one of the film.", "interface_dipole_eV": "How far joining raises the film's levels against the substrate's, from where a common vacuum level puts them."}, "search": ["the learned potential PET-MAD, with D3's dispersion, relaxed 32 placings, and has a work of separation of 0.25 J/m² for this one", "Ga₂Te₅ ends, before relaxing and in one cell of its face, in Te₂, Ga₂Te at 1.5 Å, Te₂ at 2.9 Å", "SnS ends, before relaxing and in one cell of its face, in Sn, S at 0.3 Å, S at 2.6 Å, Sn at 2.9 Å"], "other_endings": [], "bonding": "shortest distance across 3.52 Å (Sn–Te, the film's atom first); contacts within 1.17 times their covalent radii and 0.7 Å of both atoms' shortest: none", "structure": {"cell_A": [[0.0, 8.016, 0.0], [-13.723, 0.0, 0.0], [0.0, 0.0, 60.48]], "symbols": "Te Te Ga Ga Te Te Te Te Te Ga Ga Te Te Te Te Te Ga Ga Te Te Te Te Te Ga Ga Te Te Te Te Te Ga Ga Te Te Te Te Te Ga Ga Te Te Te Te Te Ga Ga Te Te Te Te Te Ga Ga Te Te Te Te Te Ga Ga Te Te Te Te Te Ga Ga Te Te Te Te Te Ga Ga Te Te Te Te Te Ga Ga Te Te Te Sn S S Sn Sn S S Sn Sn S S Sn Sn S S Sn Sn S S Sn Sn S S Sn Sn S S Sn Sn S S Sn Sn S S Sn Sn S S Sn Sn S S Sn Sn S S Sn Sn S S Sn Sn S S Sn Sn S S Sn Sn S S Sn Sn S S Sn Sn S S Sn Sn S S Sn Sn S S Sn Sn S S Sn Sn S S Sn Sn S S Sn Sn S S Sn", "substrate_atoms": 84, "positions_from_the_learned_potential_A": [[-3.43, 1.29, 7.64], [-6.86, 6.47, 7.55], [-5.19, 7.83, 8.96], [-1.67, 7.83, 8.96], [-3.43, 3.82, 9.24], [-0.0, 1.38, 10.35], [-3.43, 6.61, 10.56], [-6.86, 5.33, 11.51], [-3.43, 2.45, 11.65], [-1.72, 4.01, 13.0], [-5.15, 4.01, 13.0], [-6.86, 0.0, 13.0], [-3.43, 5.49, 14.36], [-6.86, 2.64, 14.48], [-3.43, 1.36, 15.52], [-6.86, 6.53, 15.64], [-5.15, 0.0, 17.01], [-1.72, 0.0, 17.01], [-3.43, 4.01, 17.01], [-6.86, 1.48, 18.37], [-3.43, 6.65, 18.49], [-6.86, 5.37, 19.53], [-3.43, 2.52, 19.65], [-1.72, 4.01, 21.01], [-5.15, 4.01, 21.01], [-6.86, 0.0, 21.01], [-3.43, 5.49, 22.38], [-6.86, 2.64, 22.5], [-3.43, 1.36, 23.54], [-6.86, 6.53, 23.66], [-5.15, 0.0, 25.02], [-1.72, 0.0, 25.02], [-3.43, 4.01, 25.02], [-6.86, 1.54, 26.39], [-3.43, 6.7, 26.51], [-6.88, 5.43, 27.49], [-3.44, 2.62, 27.73], [-1.73, 4.19, 29.03], [-5.09, 4.22, 29.07], [-6.86, 0.11, 28.78], [-3.38, 5.71, 30.35], [-6.85, 2.76, 30.41], [-10.29, 1.29, 7.64], [-0.0, 6.47, 7.55], [-12.05, 7.83, 8.96], [-8.53, 7.83, 8.96], [-10.29, 3.82, 9.24], [-6.86, 1.38, 10.35], [-10.29, 6.61, 10.56], [-0.0, 5.33, 11.51], [-10.29, 2.45, 11.65], [-8.58, 4.01, 13.0], [-12.01, 4.01, 13.0], [0.0, 0.0, 13.0], [-10.29, 5.49, 14.36], [0.0, 2.64, 14.48], [-10.29, 1.36, 15.52], [0.0, 6.53, 15.64], [-12.01, 0.0, 17.01], [-8.58, 0.0, 17.01], [-10.29, 4.01, 17.01], [0.0, 1.48, 18.37], [-10.29, 6.65, 18.49], [0.0, 5.37, 19.53], [-10.29, 2.52, 19.65], [-8.58, 4.01, 21.01], [-12.01, 4.01, 21.01], [0.0, 0.0, 21.01], [-10.29, 5.49, 22.38], [0.0, 2.64, 22.5], [-10.29, 1.36, 23.54], [0.0, 6.53, 23.66], [-12.01, 0.0, 25.02], [-8.58, 0.0, 25.02], [-10.29, 4.01, 25.02], [-0.01, 1.53, 26.39], [-10.29, 6.69, 26.52], [-13.71, 5.41, 27.42], [-10.29, 2.59, 27.7], [-8.65, 4.16, 29.07], [-11.97, 4.16, 29.01], [-0.0, 0.12, 28.79], [-10.35, 5.55, 30.47], [-0.0, 2.71, 30.38], [-4.42, 6.5, 52.93], [-6.14, 4.49, 52.57], [-3.86, 6.5, 50.38], [-6.72, 4.49, 50.04], [-5.54, 6.49, 47.42], [-8.41, 4.49, 47.07], [-6.12, 6.5, 44.85], [-7.82, 4.49, 44.5], [-4.49, 6.49, 41.93], [-6.19, 4.48, 41.58], [-3.9, 6.48, 39.35], [-6.77, 4.48, 39.0], [-5.53, 6.48, 36.43], [-8.44, 4.49, 36.1], [-6.08, 6.46, 33.88], [-7.84, 4.47, 33.52], [-13.57, 6.5, 52.93], [-1.56, 4.49, 52.57], [-13.01, 6.5, 50.38], [-2.15, 4.49, 50.04], [-0.96, 6.49, 47.42], [-3.83, 4.49, 47.07], [-1.55, 6.5, 44.85], [-3.25, 4.49, 44.5], [-13.64, 6.49, 41.93], [-1.62, 4.48, 41.58], [-13.05, 6.48, 39.35], [-2.2, 4.48, 39.0], [-1.0, 6.47, 36.33], [-3.84, 4.48, 36.2], [-1.61, 6.45, 33.81], [-3.37, 4.46, 33.51], [-8.99, 6.5, 52.93], [-10.71, 4.49, 52.57], [-8.44, 6.5, 50.38], [-11.3, 4.49, 50.04], [-10.11, 6.49, 47.42], [-12.98, 4.49, 47.07], [-10.69, 6.5, 44.85], [-12.4, 4.49, 44.5], [-9.06, 6.49, 41.93], [-10.76, 4.48, 41.58], [-8.48, 6.48, 39.35], [-11.35, 4.48, 39.0], [-10.14, 6.5, 36.44], [-12.99, 4.48, 36.01], [-10.65, 6.52, 33.93], [-12.35, 4.52, 33.4], [-4.42, 2.49, 52.93], [-6.14, 0.48, 52.57], [-3.86, 2.49, 50.38], [-6.72, 0.48, 50.04], [-5.54, 2.48, 47.42], [-8.41, 0.49, 47.07], [-6.12, 2.49, 44.85], [-7.82, 0.48, 44.5], [-4.49, 2.48, 41.93], [-6.19, 0.47, 41.58], [-3.9, 2.47, 39.35], [-6.77, 0.48, 39.0], [-5.53, 2.48, 36.48], [-8.43, 0.48, 36.07], [-6.12, 2.48, 33.97], [-7.81, 0.47, 33.52], [-13.57, 2.49, 52.93], [-1.56, 0.48, 52.57], [-13.01, 2.49, 50.38], [-2.15, 0.48, 50.04], [-0.96, 2.48, 47.42], [-3.83, 0.49, 47.07], [-1.55, 2.49, 44.85], [-3.25, 0.48, 44.5], [-13.64, 2.48, 41.93], [-1.62, 0.47, 41.58], [-13.05, 2.47, 39.35], [-2.2, 0.48, 39.0], [-0.99, 2.49, 36.35], [-3.84, 0.47, 36.06], [-1.55, 2.46, 33.83], [-3.29, 0.47, 33.48], [-8.99, 2.49, 52.93], [-10.71, 0.48, 52.57], [-8.44, 2.49, 50.38], [-11.3, 0.48, 50.04], [-10.11, 2.48, 47.42], [-12.98, 0.49, 47.07], [-10.69, 2.49, 44.85], [-12.4, 0.48, 44.5], [-9.06, 2.48, 41.93], [-10.76, 0.47, 41.58], [-8.48, 2.47, 39.35], [-11.35, 0.48, 39.0], [-10.15, 2.49, 36.36], [-13.01, 0.47, 36.02], [-10.68, 2.48, 33.8], [-12.4, 0.47, 33.48]], "relaxed_positions_A": [[-3.43, 1.29, 7.64], [-6.86, 6.47, 7.55], [-5.19, 7.83, 8.96], [-1.67, 7.83, 8.96], [-3.43, 3.82, 9.24], [-0.0, 1.38, 10.35], [-3.43, 6.61, 10.56], [-6.86, 5.33, 11.51], [-3.43, 2.45, 11.65], [-1.72, 4.01, 13.0], [-5.15, 4.01, 13.0], [-6.86, 0.0, 13.0], [-3.43, 5.49, 14.36], [-6.86, 2.64, 14.48], [-3.43, 1.36, 15.52], [-6.86, 6.53, 15.64], [-5.15, 0.0, 17.01], [-1.72, 0.0, 17.01], [-3.43, 4.01, 17.01], [-6.86, 1.48, 18.37], [-3.43, 6.65, 18.49], [-6.86, 5.37, 19.53], [-3.43, 2.52, 19.65], [-1.72, 4.01, 21.01], [-5.15, 4.01, 21.01], [-6.86, 0.0, 21.01], [-3.43, 5.49, 22.38], [-6.86, 2.64, 22.5], [-3.43, 1.36, 23.54], [-6.86, 6.53, 23.66], [-5.15, 0.0, 25.02], [-1.72, 0.0, 25.02], [-3.43, 4.01, 25.02], [-6.86, 1.54, 26.38], [-3.43, 6.69, 26.51], [-6.88, 5.41, 27.46], [-3.43, 2.63, 27.7], [-1.74, 4.21, 29.03], [-5.09, 4.22, 29.05], [-6.86, 0.18, 28.79], [-3.41, 5.74, 30.31], [-6.84, 2.72, 30.4], [-10.29, 1.29, 7.64], [-0.0, 6.47, 7.55], [-12.05, 7.83, 8.96], [-8.53, 7.83, 8.96], [-10.29, 3.82, 9.24], [-6.86, 1.38, 10.35], [-10.29, 6.61, 10.56], [-0.0, 5.33, 11.51], [-10.29, 2.45, 11.65], [-8.58, 4.01, 13.0], [-12.01, 4.01, 13.0], [0.0, 0.0, 13.0], [-10.29, 5.49, 14.36], [0.0, 2.64, 14.48], [-10.29, 1.36, 15.52], [0.0, 6.53, 15.64], [-12.01, 0.0, 17.01], [-8.58, 0.0, 17.01], [-10.29, 4.01, 17.01], [0.0, 1.48, 18.37], [-10.29, 6.65, 18.49], [0.0, 5.37, 19.53], [-10.29, 2.52, 19.65], [-8.58, 4.01, 21.01], [-12.01, 4.01, 21.01], [0.0, 0.0, 21.01], [-10.29, 5.49, 22.38], [0.0, 2.64, 22.5], [-10.29, 1.36, 23.54], [0.0, 6.53, 23.66], [-12.01, 0.0, 25.02], [-8.58, 0.0, 25.02], [-10.29, 4.01, 25.02], [-0.0, 1.54, 26.39], [-10.29, 6.69, 26.52], [-13.71, 5.4, 27.44], [-10.29, 2.59, 27.67], [-8.63, 4.16, 29.05], [-11.97, 4.17, 29.03], [0.0, 0.21, 28.81], [-10.31, 5.54, 30.46], [-0.01, 2.72, 30.41], [-4.44, 6.48, 52.93], [-6.16, 4.48, 52.58], [-3.88, 6.49, 50.39], [-6.75, 4.48, 50.04], [-5.56, 6.48, 47.43], [-8.43, 4.48, 47.08], [-6.14, 6.49, 44.86], [-7.85, 4.48, 44.51], [-4.51, 6.48, 41.94], [-6.21, 4.47, 41.58], [-3.93, 6.47, 39.36], [-6.8, 4.47, 39.01], [-5.54, 6.48, 36.43], [-8.44, 4.48, 36.08], [-6.1, 6.46, 33.86], [-7.84, 4.47, 33.55], [-13.59, 6.48, 52.93], [-1.59, 4.48, 52.58], [-13.03, 6.49, 50.39], [-2.17, 4.48, 50.04], [-0.98, 6.48, 47.43], [-3.86, 4.48, 47.08], [-1.57, 6.49, 44.86], [-3.27, 4.48, 44.51], [-13.66, 6.48, 41.94], [-1.64, 4.47, 41.58], [-13.08, 6.47, 39.36], [-2.22, 4.47, 39.01], [-1.0, 6.46, 36.35], [-3.83, 4.47, 36.18], [-1.62, 6.45, 33.81], [-3.36, 4.42, 33.58], [-9.02, 6.48, 52.93], [-10.74, 4.48, 52.58], [-8.46, 6.49, 50.39], [-11.32, 4.48, 50.04], [-10.13, 6.48, 47.43], [-13.0, 4.48, 47.08], [-10.72, 6.49, 44.86], [-12.42, 4.48, 44.51], [-9.09, 6.48, 41.94], [-10.79, 4.47, 41.58], [-8.5, 6.47, 39.36], [-11.37, 4.47, 39.01], [-10.14, 6.49, 36.47], [-12.99, 4.47, 36.01], [-10.67, 6.51, 33.93], [-12.36, 4.52, 33.46], [-4.44, 2.48, 52.93], [-6.16, 0.47, 52.58], [-3.88, 2.48, 50.39], [-6.75, 0.47, 50.04], [-5.56, 2.47, 47.43], [-8.43, 0.48, 47.08], [-6.14, 2.48, 44.86], [-7.85, 0.47, 44.51], [-4.51, 2.47, 41.94], [-6.21, 0.46, 41.58], [-3.93, 2.46, 39.36], [-6.8, 0.47, 39.01], [-5.54, 2.46, 36.5], [-8.43, 0.47, 36.06], [-6.14, 2.47, 33.96], [-7.82, 0.45, 33.53], [-13.59, 2.48, 52.93], [-1.59, 0.47, 52.58], [-13.03, 2.48, 50.39], [-2.17, 0.47, 50.04], [-0.98, 2.47, 47.43], [-3.86, 0.48, 47.08], [-1.57, 2.48, 44.86], [-3.27, 0.47, 44.51], [-13.66, 2.47, 41.94], [-1.64, 0.46, 41.58], [-13.08, 2.46, 39.36], [-2.22, 0.47, 39.01], [-0.98, 2.47, 36.38], [-3.83, 0.46, 36.04], [-1.55, 2.44, 33.85], [-3.29, 0.46, 33.49], [-9.02, 2.48, 52.93], [-10.74, 0.47, 52.58], [-8.46, 2.48, 50.39], [-11.32, 0.47, 50.04], [-10.13, 2.47, 47.43], [-13.0, 0.48, 47.08], [-10.72, 2.48, 44.86], [-12.42, 0.47, 44.51], [-9.09, 2.47, 41.94], [-10.79, 0.46, 41.58], [-8.5, 2.46, 39.36], [-11.37, 0.47, 39.01], [-10.16, 2.47, 36.38], [-13.0, 0.46, 36.01], [-10.7, 2.48, 33.8], [-12.4, 0.46, 33.49]], "largest_force_eV_per_A": 0.027}, "run_times": ["structure search with the learned potential PET-MAD and D3 (180 atoms): 372 s on 16 vCPUs (AMD EPYC).", "r²SCAN+rVV10 potentials and edges of a bulk crystal in our DFT code, 2 runs (7 to 8 atoms): 7 to 8 s each on 16 vCPUs (Intel Xeon).", "HSE06 band edges of a bulk crystal in our DFT code, 2 runs (7 to 8 atoms): 8 to 20 s each on 16 vCPUs (AMD EPYC, Intel Xeon).", "r²SCAN+rVV10 relaxation of a slab in our DFT code, 3 runs (84 to 180 atoms): 111 to 686 s each on 16 vCPUs (Intel Xeon).", "r²SCAN+rVV10 single point of a slab in our DFT code (180 atoms): 302 s on 60 vCPUs (Intel Xeon).", "r²SCAN+rVV10 single point of a slab in our DFT code, 2 runs (84 to 96 atoms): 77 to 84 s each on 16 vCPUs (AMD EPYC, Intel Xeon)."]}